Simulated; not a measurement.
{"material": "Pmc2₁ AlGaN₂(100) [wurtzite (11-20)] on R-3m Bi₂Te₃(0001)", "family": "junctions of semiconductors and insulators", "design": {"substrate": "Bi2Te3", "film": "AlGaN2", "fit": 1}, "method": "One abrupt interface between two stoichiometric slabs in vacuum, at 0 K, with the film strained to the substrate. Indices are on the axes of each space group's standard setting. Each crystal was relaxed beforehand in r²SCAN+rVV10 in VASP. The learned potential PET-MAD ranked its faces and endings, and with D3 chose the arrangement, and but for magnetic metals and some other magnets set the film's thinning and inner displacements and each slab's far face, which DFT holds as they are. r²SCAN+rVV10 in our DFT code (PAW, 480 eV, dipole correction) relaxed up to 6 Å on each side of the interface, and the same atoms of each slab alone, for up to three pairs of endings. The values are those of the pair with the highest work of separation less the cost of its two cuts, which is the potential's less what the bare slabs gain in DFT. Band edges are those of the unstrained bulk crystals in HSE06, plus any spin–orbit shift, lined up by the atoms' potentials in each slab's middle, and followed to the interface along any field there. The spin–orbit shifts of Bi₂Te₃ are HSE06's own, on that build. They're how far the whole zone's edges move, against the mean potential, when the coupling is turned on. The spin–orbit shifts of AlGaN₂ are from r²SCAN in VASP.", "check_against_measurements": {"summary": "The valence offsets were compared with published measurements on 103 pairs, whatever face was measured, and the conduction offsets on 40, many of them derived from measured gaps. They were 0.91 and 0.93 eV off (root mean square). Half of the valence offsets were within 0.38 eV, but 19 missed by over 1 eV, and the worst by 3.9 eV. Sorted afterwards, those with a face that is said to be made neutral by a partly filled plane, or with a warning of a field, did no better than predicting no change, and those with a gap of over 6 eV were about 1.2 eV off. The work and the dipole are unchecked. About a fifth of the library was added after this comparison: most of its magnets, ordered alloys and semimetals, every crystal of over 24 atoms, and those with Pr, Nd or a noble gas.", "properties": {"valence offset": {"bar": "missed, with a mean error in a change of 0.92 eV, against a bar of 0.35 and 1.76 for predicting no change", "least_change_taken_as_resolved": "0.95 eV"}, "conduction offset": {"bar": "missed, with a mean error in a change of 0.70 eV, against a bar of 0.35 and 1.42 for predicting no change", "least_change_taken_as_resolved": "0.95 eV"}}}, "known_limit": "Our DFT code often warns that a k-mesh, which is shifted off Γ, lacks the crystal's symmetry. For 107 bulk crystals with that warning, the HSE06 gaps were within 0.1 eV of VASP's. Its effect on the slabs is untested.", "warnings": ["Under this face, AlGaN₂'s ordered cell has planes with unlike shares of Ga and Al, where a random alloy's are alike. So its bare levels and the values belong to this ordering and ending, and needn't be the alloy's.", "AlGaN₂ is a small ordered cell, which stands for a crystal whose mixed atoms are usually disordered. Its gap and band edges may differ from a random one's by a few tenths of an eV.", "Nothing tests how far the two crystals would react in time, or whether this interface could be grown. Other faces, endings or oxygen contents can give very different values."], "caution": "Some of these results are doubtful; see the notes after them.", "substrate": {"formula": "Bi2Te3", "space_group": "R-3m", "lattice_lengths_A": [4.393, 4.393, 31.582], "face": "(0001)", "cells_in_the_ending": 1, "outer_planes_before_relaxing": "Te, Bi at 1.7 Å", "on_the_relaxed_bare_face": "each element's outermost atom lies at a depth of 0.0 Å for Te and 1.7 Å for Bi", "hse06_gap_eV": 0.08, "r2scan_rvv10_gap_without_spin_orbit_coupling_eV": 0.72, "spin_orbit_coupling_included": true, "bare_ionisation_energy_eV": 5.3, "bare_electron_affinity_eV": 5.21}, "film": {"formula": "AlGaN2", "space_group": "Pmc2_1", "lattice_lengths_A": [3.141, 5.435, 5.088], "face": "(100)", "cells_in_the_ending": 1, "outer_planes_before_relaxing": "Al₂N₂, Ga₂N₂ at 1.6 Å", "on_the_relaxed_bare_face": "each element's outermost atom lies at a depth of 0.0 Å for N, 0.2 Å for Al and 1.5 Å for Ga", "note": "The lattice lengths are the unstrained crystal's, and the bare levels the strained film's.", "hse06_gap_eV": 4.39, "r2scan_rvv10_gap_without_spin_orbit_coupling_eV": 3.55, "spin_orbit_coupling_included": true, "bare_ionisation_energy_eV": 6.73, "bare_electron_affinity_eV": 2.34}, "fit": "3 cells of AlGaN₂(100) on 5 of Bi₂Te₃(0001), with [01-1] along [10-10], in 83.6 Å² and 219 atoms; the film is strained by +4.3% and −3.4% in the plane and +0.3% along its normal", "values": {"valence_offset_eV": -0.92, "conduction_offset_eV": 3.38, "work_of_separation_J_per_m2": 0.45, "shortest_distance_across_A": 2.87, "interface_dipole_eV": 0.51, "alignment": "straddling (type I), with the lower conduction edge in Bi₂Te₃ and the higher valence edge in Bi₂Te₃"}, "standard_errors": {"work_of_separation_J_per_m2": 0.01, "valence_offset_eV": 0.06, "conduction_offset_eV": 0.06, "interface_dipole_eV": 0.07, "shortest_distance_across_A": 0.01}, "definitions": {"valence_offset_eV": "The film's valence edge less the substrate's.", "conduction_offset_eV": "The film's conduction edge less the substrate's.", "work_of_separation_J_per_m2": "The energy to part the interface into two relaxed slabs, with the film still strained.", "shortest_distance_across_A": "The shortest distance between an atom of the substrate and one of the film.", "interface_dipole_eV": "How far joining raises the film's levels against the substrate's, from where a common vacuum level puts them.", "standard_errors": "Rough allowances for tied endings, a field in a slab, charge in r²SCAN's bands or a semimetal's gap on the k-mesh. They aren't statistical, and leave out the method's own error."}, "search": ["the learned potential PET-MAD, with D3's dispersion, relaxed 32 placings of 2 pairs of endings, and has a work of separation of 0.46 J/m² for this one", "Bi₂Te₃ ends, before relaxing and in one cell of its face, in Te, Bi at 1.7 Å", "AlGaN₂ ends, before relaxing and in one cell of its face, in Al₂N₂, Ga₂N₂ at 1.6 Å", "AlGaN₂'s indices are on its ordered cell's axes, and its (100) is the (11-20) face of its parent wurtzite"], "other_endings": ["in the same DFT with AlGaN₂ ending in Ga₂N₂, Al₂N₂ at 1.6 Å, which ranks 0.01 J/m² behind: valence offset −1.04 eV, conduction offset +3.26 eV, dipole +0.65 eV and work of separation 0.44 J/m², with a bare ionisation energy of 6.99 eV for AlGaN₂ and Ga–Te nearest across (its joined cell's furthest atom, of Ga, moved 0.31 Å)", "another pair of endings ties with the first, in this ranking or in the potential's alone, so its values could have come first"], "bonding": "shortest distance across 2.87 Å (Al–Te, the film's atom first); contacts within 1.17 times their covalent radii and 0.7 Å of both atoms' shortest: Al–Te 3.6 per nm² at 2.87–2.96 Å", "structure": {"cell_A": [[0.0, 7.609, 0.0], [-10.983, -3.805, 0.0], [0.0, 0.0, 61.44]], "symbols": "Te Bi Te Bi Te Te Bi Te Bi Te Te Bi Te Bi Te Te Bi Te Bi Te Te Bi Te Bi Te Te Bi Te Bi Te Te Bi Te Bi Te Te Bi Te Bi Te Te Bi Te Bi Te Te Bi Te Bi Te Te Bi Te Bi Te Te Bi Te Bi Te Te Bi Te Bi Te Te Bi Te Bi Te Te Bi Te Bi Te Ga Ga N N Al Al N N Ga Ga N N Al Al N N Ga Ga N N Al Al N N Ga Ga N N Al Al N N Ga Ga N N Al Al N N Ga Ga N N Al Al N N Ga Ga N N Al Al N N Ga Ga N N Al Al N N Ga Ga N N Al Al N N Ga Ga N N Al Al N N Ga Ga N N Al Al N N Ga Ga N N Al Al N N Ga Ga N N Al Al N N Ga Ga N N Al Al N N Ga Ga N N Al Al N N Ga Ga N N Al Al N N Ga Ga N N Al Al N N Ga Ga N N Al Al N N", "substrate_atoms": 75, "positions_from_the_learned_potential_A": [[-8.78, 0.0, 6.53], [-6.58, 1.27, 8.24], [-8.78, 2.54, 10.31], [-8.79, 0.0, 12.34], [-6.59, 1.27, 14.06], [-8.79, 2.54, 17.07], [-6.59, 3.8, 18.79], [-6.59, 1.27, 20.83], [-8.79, 2.54, 22.87], [-6.59, 3.8, 24.59], [-6.59, 1.27, 27.6], [-8.79, 2.54, 29.32], [-8.75, 0.02, 31.31], [-6.55, 1.18, 33.54], [-8.89, 2.56, 34.99], [-4.39, 0.0, 6.53], [-2.19, 1.27, 8.24], [-4.39, 2.54, 10.31], [-4.39, 0.0, 12.34], [-2.2, 1.27, 14.06], [-4.39, 2.54, 17.07], [-2.2, 3.8, 18.79], [-2.2, 1.27, 20.83], [-4.39, 2.54, 22.87], [-2.2, 3.8, 24.59], [-2.2, 1.27, 27.6], [-4.39, 2.54, 29.32], [-4.43, -0.02, 31.36], [-2.19, 1.13, 33.35], [-4.43, 2.45, 35.24], [-6.58, 3.81, 6.53], [-4.39, 5.08, 8.24], [-6.59, -1.26, 10.31], [-6.59, 3.8, 12.34], [-4.39, 5.07, 14.06], [-6.59, -1.27, 17.07], [-4.39, -0.0, 18.79], [-4.39, 5.07, 20.83], [-6.59, -1.27, 22.87], [-4.39, -0.0, 24.59], [-4.39, 5.07, 27.6], [-6.59, -1.27, 29.32], [-6.58, 3.82, 31.4], [-4.51, 4.98, 33.6], [-6.57, -1.23, 35.35], [-10.98, -3.8, 6.53], [-8.78, -2.53, 8.24], [-10.98, -1.26, 10.31], [-10.98, -3.8, 12.34], [-8.79, -2.54, 14.06], [-10.98, -1.27, 17.07], [-8.79, -0.0, 18.79], [-8.79, -2.54, 20.83], [-10.98, -1.27, 22.87], [-8.79, -0.0, 24.59], [-8.79, -2.54, 27.6], [-0.0, 2.54, 29.32], [-10.96, -3.72, 31.41], [-8.75, -2.55, 33.36], [-0.05, 2.52, 34.96], [-2.19, 3.81, 6.53], [-10.98, 1.27, 8.24], [-2.19, 6.34, 10.31], [-2.2, 3.8, 12.34], [-0.0, 5.07, 14.06], [-2.2, 6.34, 17.07], [-0.0, 7.61, 18.79], [-0.0, 5.07, 20.83], [-2.2, 6.34, 22.87], [-0.0, 7.61, 24.59], [-10.98, 1.27, 27.6], [-2.2, 6.34, 29.32], [-2.26, 3.8, 31.38], [-0.03, 4.96, 33.28], [-2.08, 6.25, 35.09], [-2.73, 4.66, 54.73], [-3.55, 1.73, 54.73], [-1.63, 6.12, 54.9], [-2.15, 2.9, 54.91], [-1.73, -0.39, 53.4], [-4.74, -1.05, 53.4], [-0.41, 1.01, 53.38], [-3.43, 0.36, 53.38], [-2.93, 4.69, 51.77], [-3.53, 1.51, 51.77], [-1.6, 6.18, 51.79], [-2.11, 2.92, 51.8], [-1.71, -0.39, 50.22], [-4.76, -1.03, 50.22], [-0.4, 1.02, 50.22], [-3.42, 0.36, 50.22], [-2.93, 4.7, 48.65], [-3.53, 1.5, 48.65], [-1.59, 6.18, 48.65], [-2.13, 2.92, 48.65], [-1.7, -0.39, 47.07], [-4.76, -1.03, 47.07], [-0.39, 1.03, 47.07], [-3.42, 0.35, 47.07], [-2.93, 4.7, 45.5], [-3.53, 1.5, 45.5], [-1.59, 6.18, 45.5], [-2.13, 2.92, 45.5], [-1.7, -0.39, 43.92], [-4.76, -1.03, 43.92], [-0.39, 1.03, 43.92], [-3.42, 0.35, 43.92], [-2.93, 4.7, 42.35], [-3.52, 1.5, 42.35], [-1.58, 6.17, 42.35], [-2.13, 2.93, 42.36], [-1.71, -0.38, 40.79], [-4.75, -1.03, 40.79], [-0.39, 1.02, 40.78], [-3.42, 0.36, 40.78], [-2.93, 4.7, 39.17], [-3.54, 1.5, 39.16], [-1.59, 6.16, 39.2], [-2.15, 2.93, 39.22], [-1.77, -0.24, 37.77], [-4.65, -1.06, 37.79], [-0.45, 1.0, 37.68], [-3.49, 0.32, 37.65], [-10.05, -2.95, 54.73], [-10.87, 1.73, 54.73], [-8.95, -1.49, 54.9], [-9.47, 2.9, 54.91], [-9.05, -0.39, 53.4], [-1.08, 2.76, 53.4], [-7.73, 1.01, 53.38], [-10.75, 0.36, 53.38], [-10.25, -2.92, 51.77], [-10.85, 1.51, 51.77], [-8.92, -1.43, 51.79], [-9.43, 2.92, 51.8], [-9.03, -0.39, 50.22], [-1.1, 2.78, 50.22], [-7.72, 1.02, 50.22], [-10.75, 0.36, 50.22], [-10.25, -2.91, 48.65], [-10.85, 1.5, 48.65], [-8.91, -1.43, 48.65], [-9.45, 2.92, 48.65], [-9.02, -0.39, 47.07], [-1.1, 2.78, 47.07], [-7.71, 1.03, 47.07], [-10.74, 0.35, 47.07], [-10.25, -2.91, 45.5], [-10.85, 1.5, 45.5], [-8.91, -1.43, 45.5], [-9.45, 2.92, 45.5], [-9.02, -0.39, 43.92], [-1.1, 2.78, 43.92], [-7.71, 1.03, 43.92], [-10.74, 0.35, 43.92], [-10.25, -2.91, 42.35], [-10.84, 1.5, 42.35], [-8.9, -1.45, 42.36], [-9.45, 2.92, 42.35], [-9.02, -0.39, 40.81], [-1.09, 2.78, 40.8], [-7.71, 1.02, 40.79], [-10.74, 0.36, 40.79], [-10.25, -2.94, 39.17], [-10.86, 1.51, 39.18], [-8.9, -1.47, 39.22], [-9.45, 2.92, 39.2], [-9.05, -0.18, 37.89], [-0.91, 2.73, 37.86], [-7.72, 1.0, 37.68], [-10.76, 0.32, 37.68], [-6.39, 0.85, 54.73], [-7.21, -2.08, 54.73], [-5.29, 2.32, 54.9], [-5.81, -0.9, 54.91], [-5.39, 3.42, 53.4], [-8.4, 2.76, 53.4], [-4.07, 4.81, 53.38], [-7.09, 4.16, 53.38], [-6.59, 0.88, 51.77], [-7.19, -2.29, 51.77], [-5.26, 2.37, 51.79], [-5.77, -0.89, 51.8], [-5.37, 3.42, 50.22], [-8.42, 2.78, 50.22], [-4.06, 4.83, 50.22], [-7.09, 4.16, 50.22], [-6.59, 0.89, 48.65], [-7.19, -2.31, 48.65], [-5.25, 2.37, 48.65], [-5.79, -0.89, 48.65], [-5.36, 3.42, 47.07], [-8.42, 2.78, 47.07], [-4.05, 4.84, 47.07], [-7.08, 4.16, 47.07], [-6.59, 0.89, 45.5], [-7.19, -2.31, 45.5], [-5.25, 2.37, 45.5], [-5.79, -0.89, 45.5], [-5.36, 3.42, 43.92], [-8.42, 2.78, 43.92], [-4.05, 4.84, 43.92], [-7.08, 4.16, 43.92], [-6.58, 0.89, 42.35], [-7.18, -2.3, 42.35], [-5.24, 2.36, 42.36], [-5.79, -0.88, 42.36], [-5.36, 3.42, 40.79], [-8.41, 2.78, 40.79], [-4.05, 4.83, 40.78], [-7.08, 4.16, 40.78], [-6.57, 0.89, 39.19], [-7.18, -2.32, 39.16], [-5.24, 2.36, 39.21], [-5.81, -0.88, 39.22], [-5.36, 3.57, 37.77], [-8.26, 2.74, 37.77], [-4.08, 4.84, 37.67], [-7.08, 4.11, 37.65]], "relaxed_positions_A": [[-8.78, 0.0, 6.53], [-6.58, 1.27, 8.24], [-8.78, 2.54, 10.31], [-8.79, 0.0, 12.34], [-6.59, 1.27, 14.06], [-8.79, 2.54, 17.07], [-6.59, 3.8, 18.79], [-6.59, 1.27, 20.83], [-8.79, 2.54, 22.87], [-6.59, 3.8, 24.59], [-6.59, 1.27, 27.6], [-8.79, 2.54, 29.32], [-8.75, 0.02, 31.31], [-6.55, 1.18, 33.52], [-8.89, 2.54, 34.99], [-4.39, 0.0, 6.53], [-2.19, 1.27, 8.24], [-4.39, 2.54, 10.31], [-4.39, 0.0, 12.34], [-2.2, 1.27, 14.06], [-4.39, 2.54, 17.07], [-2.2, 3.8, 18.79], [-2.2, 1.27, 20.83], [-4.39, 2.54, 22.87], [-2.2, 3.8, 24.59], [-2.2, 1.27, 27.6], [-4.39, 2.54, 29.32], [-4.42, -0.02, 31.37], [-2.17, 1.13, 33.35], [-4.41, 2.44, 35.23], [-6.58, 3.81, 6.53], [-4.39, 5.08, 8.24], [-6.59, -1.26, 10.31], [-6.59, 3.8, 12.34], [-4.39, 5.07, 14.06], [-6.59, -1.27, 17.07], [-4.39, 0.0, 18.79], [-4.39, 5.07, 20.83], [-6.59, -1.27, 22.87], [-4.39, 0.0, 24.59], [-4.39, 5.07, 27.6], [-6.59, -1.27, 29.32], [-6.56, 3.8, 31.38], [-4.5, 4.97, 33.55], [-6.6, -1.28, 35.29], [-10.98, -3.8, 6.53], [-8.78, -2.53, 8.24], [-10.98, -1.26, 10.31], [-10.98, -3.8, 12.34], [-8.79, -2.54, 14.06], [-10.98, -1.27, 17.07], [-8.79, 0.0, 18.79], [-8.79, -2.54, 20.83], [-10.98, -1.27, 22.87], [-8.79, 0.0, 24.59], [-8.79, -2.54, 27.6], [0.0, 2.54, 29.32], [-10.97, -3.74, 31.37], [-8.76, -2.57, 33.32], [-0.01, 2.5, 34.95], [-2.19, 3.81, 6.53], [-10.98, 1.27, 8.24], [-2.19, 6.34, 10.31], [-2.2, 3.8, 12.34], [0.0, 5.07, 14.06], [-2.2, 6.34, 17.07], [0.0, 7.61, 18.79], [0.0, 5.07, 20.83], [-2.2, 6.34, 22.87], [0.0, 7.61, 24.59], [-10.98, 1.27, 27.6], [-2.2, 6.34, 29.32], [-2.25, 3.8, 31.36], [-0.03, 4.97, 33.27], [-2.1, 6.23, 35.08], [-2.73, 4.65, 54.75], [-3.55, 1.73, 54.75], [-1.63, 6.12, 54.92], [-2.15, 2.9, 54.93], [-1.73, -0.39, 53.42], [-4.74, -1.05, 53.42], [-0.41, 1.01, 53.4], [-3.43, 0.36, 53.4], [-2.93, 4.68, 51.79], [-3.53, 1.51, 51.79], [-1.6, 6.18, 51.81], [-2.11, 2.92, 51.82], [-1.71, -0.39, 50.24], [-4.76, -1.03, 50.24], [-0.4, 1.02, 50.24], [-3.43, 0.36, 50.24], [-2.93, 4.69, 48.67], [-3.53, 1.5, 48.67], [-1.59, 6.17, 48.67], [-2.13, 2.92, 48.67], [-1.7, -0.39, 47.09], [-4.76, -1.03, 47.09], [-0.39, 1.03, 47.09], [-3.42, 0.35, 47.09], [-2.93, 4.69, 45.52], [-3.53, 1.5, 45.52], [-1.59, 6.17, 45.52], [-2.13, 2.92, 45.52], [-1.7, -0.39, 43.94], [-4.76, -1.03, 43.94], [-0.39, 1.03, 43.94], [-3.42, 0.35, 43.94], [-2.93, 4.7, 42.37], [-3.52, 1.5, 42.37], [-1.58, 6.17, 42.37], [-2.13, 2.92, 42.37], [-1.71, -0.38, 40.8], [-4.75, -1.03, 40.81], [-0.39, 1.02, 40.8], [-3.42, 0.36, 40.79], [-2.93, 4.7, 39.18], [-3.54, 1.5, 39.18], [-1.59, 6.17, 39.21], [-2.14, 2.93, 39.23], [-1.76, -0.23, 37.78], [-4.63, -1.06, 37.82], [-0.44, 1.0, 37.68], [-3.48, 0.33, 37.65], [-10.05, -2.96, 54.75], [-10.87, 1.73, 54.75], [-8.95, -1.49, 54.92], [-9.47, 2.9, 54.93], [-9.06, -0.39, 53.42], [-1.08, 2.76, 53.42], [-7.73, 1.01, 53.4], [-10.76, 0.36, 53.4], [-10.25, -2.92, 51.79], [-10.85, 1.51, 51.79], [-8.92, -1.43, 51.81], [-9.44, 2.92, 51.82], [-9.03, -0.39, 50.24], [-1.1, 2.77, 50.24], [-7.72, 1.02, 50.24], [-10.75, 0.36, 50.24], [-10.25, -2.91, 48.67], [-10.85, 1.5, 48.67], [-8.91, -1.44, 48.67], [-9.45, 2.92, 48.67], [-9.02, -0.39, 47.09], [-1.1, 2.78, 47.09], [-7.71, 1.03, 47.09], [-10.74, 0.35, 47.09], [-10.25, -2.91, 45.52], [-10.85, 1.5, 45.52], [-8.91, -1.44, 45.52], [-9.45, 2.92, 45.52], [-9.02, -0.39, 43.94], [-1.1, 2.78, 43.94], [-7.71, 1.03, 43.94], [-10.74, 0.35, 43.94], [-10.25, -2.91, 42.37], [-10.84, 1.5, 42.37], [-8.9, -1.44, 42.38], [-9.44, 2.92, 42.37], [-9.02, -0.39, 40.82], [-1.1, 2.78, 40.82], [-7.71, 1.02, 40.8], [-10.74, 0.36, 40.79], [-10.25, -2.94, 39.19], [-10.86, 1.52, 39.19], [-8.9, -1.46, 39.23], [-9.44, 2.92, 39.21], [-9.05, -0.19, 37.89], [-0.91, 2.73, 37.88], [-7.72, 1.0, 37.68], [-10.76, 0.32, 37.68], [-6.39, 0.85, 54.75], [-7.21, -2.08, 54.75], [-5.29, 2.31, 54.92], [-5.81, -0.9, 54.93], [-5.39, 3.42, 53.42], [-8.4, 2.76, 53.42], [-4.07, 4.81, 53.4], [-7.09, 4.16, 53.4], [-6.59, 0.88, 51.79], [-7.19, -2.3, 51.79], [-5.26, 2.37, 51.81], [-5.78, -0.89, 51.82], [-5.37, 3.42, 50.24], [-8.42, 2.77, 50.24], [-4.06, 4.83, 50.24], [-7.09, 4.16, 50.24], [-6.59, 0.89, 48.67], [-7.19, -2.31, 48.67], [-5.25, 2.37, 48.67], [-5.79, -0.89, 48.67], [-5.36, 3.42, 47.09], [-8.42, 2.78, 47.09], [-4.05, 4.83, 47.09], [-7.08, 4.16, 47.09], [-6.59, 0.89, 45.52], [-7.19, -2.31, 45.52], [-5.25, 2.37, 45.52], [-5.79, -0.89, 45.52], [-5.36, 3.42, 43.94], [-8.42, 2.78, 43.94], [-4.05, 4.83, 43.94], [-7.08, 4.16, 43.94], [-6.59, 0.89, 42.37], [-7.18, -2.31, 42.37], [-5.24, 2.37, 42.37], [-5.79, -0.88, 42.37], [-5.36, 3.42, 40.81], [-8.41, 2.77, 40.8], [-4.05, 4.83, 40.8], [-7.08, 4.16, 40.79], [-6.57, 0.88, 39.2], [-7.18, -2.32, 39.17], [-5.24, 2.37, 39.22], [-5.8, -0.89, 39.24], [-5.37, 3.58, 37.79], [-8.25, 2.73, 37.78], [-4.08, 4.84, 37.67], [-7.09, 4.12, 37.64]], "largest_force_eV_per_A": 0.038}, "notes_on_the_results": {"warnings": ["Spin–orbit coupling may close or invert Bi₂Te₃'s gap, so its edges may be out by a few tenths of an eV.", "The comparison with measurements had no search of the whole zone, and took every spin–orbit shift from r²SCAN, so it doesn't test how the edges of Bi₂Te₃ are found here."]}, "run_times": ["structure search with the learned potential PET-MAD and D3 (219 atoms): 557 s on 16 vCPUs (AMD EPYC).", "r²SCAN+rVV10 potentials and edges of a bulk crystal in our DFT code, 2 runs (5 to 8 atoms): 5 to 7 s each on 16 vCPUs (AMD EPYC).", "HSE06 band edges of a bulk crystal in our DFT code, 2 runs (5 to 8 atoms): 7 to 10 s each on 16 vCPUs (AMD EPYC).", "r²SCAN+rVV10 relaxation of a slab in our DFT code, 5 runs (75 to 219 atoms): 65 to 707 s each on 16 vCPUs (AMD EPYC, Intel Xeon).", "r²SCAN+rVV10 single point of a slab in our DFT code, 5 runs (75 to 219 atoms): 59 to 614 s each on 16 vCPUs (AMD EPYC, Intel Xeon).", "HSE06 band edges of Bi₂Te₃, at listed points and over the zone, in our DFT code (5 atoms): 14 s on 16 vCPUs (AMD EPYC).", "HSE06 band edges of Bi₂Te₃ over the zone, without and with spin–orbit coupling, each started from r²SCAN, in our DFT code (5 atoms): 174 s on 16 vCPUs (Intel Xeon).", "HSE06 band edges of AlGaN₂, at listed points and over the zone, in our DFT code (8 atoms): 20 s on 16 vCPUs (Intel Xeon)."]}